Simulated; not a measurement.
{"formula": "Zr9Al4O3", "space_group": "P6_3/mmc", "property": "orbital make-up of the electronic states", "method": {"name": "r²SCAN, with Löwdin's projections of the states", "program": "our DFT code", "known_error": "In our tests on 61 crystals, our DFT code and VASP agreed within 0.05 eV on a centre and 1 point on a share nine times in ten, but another choice of orbitals often changes a share by 10 to 60% of itself, and typically moves a centre by 0.1 eV, or by 0.3 for an early metal's d and 0.7 for a metal's p."}, "notes": ["Our DFT code projects the states on free atoms' orbitals, made orthogonal by Löwdin's method, and our own script averages over energy, so counts and shares are approximate.", "A shell's centre is the mean energy of the middle 80% of its filled states, over all its element's atoms, and its marks are the means around their 10% and 90% points. Its count includes its share of the bonds, so a formally empty shell has one too.", "What a shell has below the lowest energy that is counted, as in the 2s bands of N, O and F, is left out, so its count can be short.", "Energies are from the Fermi level, and states are counted down to −12 eV. A shell may have gaps between its marks, so its centre is a mean and needn't be a level. Weight in a distant band can pull a mark far out, and the centre too.", "Densities of states are of both spins, and are converged to about 5%, except beside narrow peaks and in dips. Those at the Fermi level are averaged over about 0.1 eV, so beside a steep edge they take in its tail.", "The rest of the states lies in shells that aren't named, such as most elements' outer s, or in no orbital, as between the atoms. Most metals' empty p shells aren't projected on, so their neighbours' counts and shares take in part of that weight."], "structure": {"cell": {"a": 8.584, "c": 8.484}, "sites": [["Zr", "6h", 0.4507, 0.9014, 0.25], ["Zr", "12k", 0.2083, 0.4166, 0.5662], ["Al", "2a", 0, 0, 0], ["Al", "6h", 0.1128, 0.2256, 0.25], ["O", "6g", 0.5, 0, 0]], "relaxed_in": "r²SCAN", "starting_structure": "a guess, made by putting other elements into another crystal's structure, and relaxing or resizing it with learned potentials"}, "values": {"filled_shells": {"Zr 4d": {"electrons_per_atom": 3.0, "centre_eV": -1.95, "lower_mark_eV": -6.2, "upper_mark_eV": -0.4}, "Al 3p": {"electrons_per_atom": 2.3, "centre_eV": -3.09, "lower_mark_eV": -6.8, "upper_mark_eV": -0.9}, "O 2p": {"electrons_per_atom": 4.8, "centre_eV": -7.1, "lower_mark_eV": -7.7, "upper_mark_eV": -6.1}}, "states_at_the_fermi_level_per_eV_per_atom": 0.7, "mean_states_per_eV_per_atom_in_ranges_from_the_fermi_level": {"−1.5 to 0 eV": 0.62, "−0.3 to 0 eV": 0.52, "0 to 0.3 eV": 0.54, "0 to 1.5 eV": 0.49}, "shares_at_the_fermi_level_percent": {"Zr 4d": 80, "Al 3p": 8, "O 2p": 2, "the rest": 10}, "states_at_the_fermi_level_per_eV_per_atom_of_its_element": {"Zr 4d": 0.99, "Al 3p": 0.22, "O 2p": 0.087}}, "ground_state": {"method": "r²SCAN", "program": "our DFT code", "energy_above_hull_meV_per_atom": 12, "magnetic_order": "none"}, "notes_on_the_results": {"notes": ["Within 1.5 eV of the Fermi level the density of states, per eV and atom and averaged over about 0.1 eV, is highest (0.71) at +0.05 eV. Within 1.5 eV of the Fermi level it is lowest (0.36) at +1.05 eV."]}, "run_times": {"this_property": ["Our DFT code, r²SCAN single point with density of states (32 atoms, 5×5×5 k-mesh, 648-point k-mesh for the density of states): 54 s on 16 vCPUs (AMD EPYC)."]}}